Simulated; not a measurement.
{"series": "Sn in conducting carbides, between the sites", "what_changes": "the host", "about": "These values are gathered from the members' own records, and the series may have further members that aren't given here. A pair of members is compared in the methods that have both. The methods disagree on it if two put it in opposite orders, each by more than any stated margin, and it's otherwise too close to tell if one is within that margin. Signs are counted likewise. A percentage is null where the mean size is within the margin. Agreement between methods doesn't show that they're right.", "quantities": [{"quantity": "the solution energy from the guest's element, in eV", "methods_and_checks": [{"for": ["TiC", "Ti₂AlC", "Ti₃SiC₂", "V₂AlC", "ZrC", "NbC", "Mo₂C", "hexagonal MoC", "HfC", "TaC", "Ta₂AlC", "Ta₂C", "WC", "W₂C"], "about": "Calculated in the DFT code at 0 K, at r²SCAN's structures, which began from a learned potential's search. The other methods are single points. These solution energies haven't been checked against measurements."}, {"for": ["VC"], "about": "The other methods are single points. These solution energies haven't been checked against measurements."}], "members": [{"member": "TiC", "note": "In its lowest form the guest has taken a host atom's site, and pushed that atom out.", "r²SCAN": 9.6, "PBEsol": 9.05, "RPBE": 9.03, "optB86b-vdW": 9.25}, {"member": "Ti₂AlC", "note": "In its lowest form the guest has taken a host atom's site, and pushed that atom out.", "r²SCAN": 0.23, "PBEsol": 0.22, "RPBE": 0.41, "optB86b-vdW": 0.25}, {"member": "Ti₃SiC₂", "note": "In its lowest form the guest has taken a host atom's site, and pushed that atom out.", "r²SCAN": 1.5, "PBEsol": 1.48, "RPBE": 1.61, "optB86b-vdW": 1.7}, {"member": "VC"}, {"member": "V₂AlC", "note": "In its lowest form the guest has taken a host atom's site, and pushed that atom out.", "r²SCAN": 4.25, "PBEsol": 4.06, "RPBE": 4.03, "optB86b-vdW": 3.96}, {"member": "ZrC", "note": "In its lowest form the guest has taken a host atom's site, and pushed that atom out.", "r²SCAN": 8.61, "PBEsol": 8.14, "RPBE": 8.3, "optB86b-vdW": 8.43}, {"member": "NbC", "note": "In its lowest form the guest has taken a host atom's site, and pushed that atom out. Its own record lists a doubt.", "r²SCAN": 11.35, "PBEsol": 11.22, "RPBE": 11.02, "optB86b-vdW": 11.18}, {"member": "Mo₂C", "r²SCAN": 7.47, "PBEsol": 7.54, "RPBE": 7.55, "optB86b-vdW": 7.36}, {"member": "hexagonal MoC", "note": "In its lowest form the guest has taken a host atom's site, and pushed that atom out.", "r²SCAN": 11.64, "PBEsol": 11.17, "RPBE": 11.28, "optB86b-vdW": 11.3}, {"member": "HfC", "note": "In its lowest form the guest has taken a host atom's site, and pushed that atom out.", "r²SCAN": 10.19, "PBEsol": 9.61, "RPBE": 9.73, "optB86b-vdW": 9.87}, {"member": "TaC", "note": "In its lowest form the guest has taken a host atom's site, and pushed that atom out.", "r²SCAN": 13.19, "PBEsol": 12.85, "RPBE": 12.72, "optB86b-vdW": 12.8}, {"member": "Ta₂AlC", "note": "In its lowest form the guest has taken a host atom's site, and pushed that atom out.", "r²SCAN": 2.86, "PBEsol": 2.61, "RPBE": 2.85, "optB86b-vdW": 2.69}, {"member": "Ta₂C", "r²SCAN": 9.09, "PBEsol": 8.25, "RPBE": 8.67, "optB86b-vdW": 8.36}, {"member": "WC", "note": "In its lowest form the guest has taken a host atom's site, and pushed that atom out.", "r²SCAN": 14.06, "PBEsol": 13.68, "RPBE": 13.49, "optB86b-vdW": 13.57}, {"member": "W₂C", "note": "A structure with a host atom further away lies about 0.1 eV lower, and isn't counted. Its own record lists a doubt.", "r²SCAN": 8.26, "PBEsol": 8.01, "RPBE": 8.19, "optB86b-vdW": 7.85}]}, {"quantity": "the migration barrier as an interstitial, along the easiest direction, in eV", "methods_and_checks": [{"for": ["TiC", "Ti₂AlC", "Ti₃SiC₂", "V₂AlC", "ZrC", "NbC", "Mo₂C", "hexagonal MoC", "HfC", "TaC", "Ta₂AlC", "Ta₂C", "WC", "W₂C"], "about": "Calculated in the DFT code at 0 K, at r²SCAN's structures, which began from a learned potential's search. The other methods are single points. Interstitials' barriers in compounds haven't been checked against measurements."}, {"for": ["VC"], "about": "The other methods are single points. Interstitials' barriers in compounds haven't been checked against measurements."}], "members": [{"member": "TiC", "note": "In its lowest form the guest has taken a host atom's site, and pushed that atom out.", "r²SCAN": 4.56, "PBEsol": 5.14, "RPBE": 4.67, "optB86b-vdW": 4.83}, {"member": "Ti₂AlC", "note": "In its lowest form the guest has taken a host atom's site, and pushed that atom out.", "r²SCAN": 1.13, "PBEsol": 1.12, "RPBE": 1.1, "optB86b-vdW": 1.13}, {"member": "Ti₃SiC₂", "note": "In its lowest form the guest has taken a host atom's site, and pushed that atom out.", "r²SCAN": 1.38, "PBEsol": 1.41, "RPBE": 1.34, "optB86b-vdW": 1.38}, {"member": "VC"}, {"member": "V₂AlC", "note": "In its lowest form the guest has taken a host atom's site, and pushed that atom out.", "r²SCAN": 1.37, "PBEsol": 1.35, "RPBE": 1.31, "optB86b-vdW": 1.33}, {"member": "ZrC", "note": "In its lowest form the guest has taken a host atom's site, and pushed that atom out.", "r²SCAN": 3.5, "PBEsol": 4.05, "RPBE": 3.66, "optB86b-vdW": 3.76}, {"member": "NbC", "note": "In its lowest form the guest has taken a host atom's site, and pushed that atom out. Its own record lists a doubt.", "r²SCAN": 3.74, "PBEsol": 4.1, "RPBE": 3.84, "optB86b-vdW": 3.97}, {"member": "Mo₂C", "r²SCAN": 0.87, "PBEsol": 0.71, "RPBE": 0.69, "optB86b-vdW": 0.71}, {"member": "hexagonal MoC", "note": "In its lowest form the guest has taken a host atom's site, and pushed that atom out.", "r²SCAN": 2.93, "PBEsol": 3.35, "RPBE": 3.0, "optB86b-vdW": 3.09}, {"member": "HfC", "note": "In its lowest form the guest has taken a host atom's site, and pushed that atom out.", "r²SCAN": 3.45, "PBEsol": 3.98, "RPBE": 3.54, "optB86b-vdW": 3.7}, {"member": "TaC", "note": "In its lowest form the guest has taken a host atom's site, and pushed that atom out.", "r²SCAN": 3.79, "PBEsol": 4.12, "RPBE": 3.86, "optB86b-vdW": 3.99}, {"member": "Ta₂AlC", "note": "In its lowest form the guest has taken a host atom's site, and pushed that atom out.", "r²SCAN": 1.04, "PBEsol": 1.08, "RPBE": 1.05, "optB86b-vdW": 1.07}, {"member": "Ta₂C", "r²SCAN": 3.07, "PBEsol": 3.15, "RPBE": 2.9, "optB86b-vdW": 3.04}, {"member": "WC", "note": "In its lowest form the guest has taken a host atom's site, and pushed that atom out.", "r²SCAN": 2.52, "PBEsol": 2.65, "RPBE": 2.65, "optB86b-vdW": 2.67}, {"member": "W₂C", "note": "A structure with a host atom further away lies about 0.1 eV lower, and isn't counted. Its own record lists a doubt.", "r²SCAN": 0.82, "PBEsol": 0.97, "RPBE": 0.79, "optB86b-vdW": 0.93}]}]}